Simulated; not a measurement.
{"reaction": "MoO2F2 + HCl → MoO2ClF + HF", "what": "Protolysis in the gas: the Cl of HCl takes the place of F on Mo, and that leaves with its H.", "about": "One reaction of two uncharged molecules in the gas. The first is a precursor for atomic layer or chemical vapour deposition, a fragment of one or the product of its earlier exchanges, and the other a co-reactant, etchant, by-product or radical that it may meet. Such reactions run where doses overlap, and are only analogues of those on a surface. The reaction was listed by rule, so the same pair may react faster in another way, and its molecules may never have been made. Each is taken as a monomer, though some, such as BH3 and many of Al's, dimerise. Formulas show which atoms are joined, and no multiple bonds.", "method": {"program": "PySCF 2.15.1, in Gaussian basis sets with density fitting. Elements beyond Kr have scalar-relativistic core potentials, and lighter ones no relativity.", "search": "The learned potential OrbMol-v2 searched each molecule's shapes, conformers and spins. It sought the path from random guesses with the bonds half made, and by drawing the free molecules together, and followed each saddle down on both sides. Isomers of one complex are taken to interconvert freely.", "structures": "The lowest few forms of each molecule and the lowest path's saddles were relaxed in ωB97X-D3(BJ), in def2-TZVP with def2-SVP on C and H. So were that path's intermediates, and the reactants' complex and the deepest one where the potential binds them by over 34 kJ/mol, in one whole spin. That functional also gave the harmonic vibrations (by finite differences), the dipoles, the Mayer bond orders and the Hirshfeld charges, whose free atoms are spherical, spin-restricted Hartree–Fock ones.", "energies": "Single points on those structures in def2-TZVPD, with no counterpoise correction. ωB97M-V is the main method, and each molecule has the spin that is lowest in it. Open shells are unrestricted, and so is a singlet saddle, pair's complex or molecule with a partly filled d shell, where ωB97X-D3(BJ) finds that lower. Those states were tested for stability only in that functional, from which the others start. The d⁰ molecules of Cr, Ru and Os were tested too, unless a doubt says otherwise, but are taken as open shells only where all four functionals prefer that by 8 kJ/mol or more, since exact exchange favours it. Other singlet molecules are restricted and untested. r²SCAN has no exact exchange, and usually puts barriers too low. Spin–orbit coupling is left out, but for the levels of free O, OH and halogen atoms, which are from separate first-order PBE0 runs in our DFT code.", "CCSD(T)": "On restricted Hartree–Fock orbitals with a frozen core, in def2-TZVPP, plus MP2's change on going to def2-QZVPP. It isn't extrapolated to a complete basis. Transition metals' outer s and p shells, and the d shells of Ga to Br and In to I, are correlated in these valence bases with no counterpoise correction, which overbinds their saddles and complexes (by up to 26 kJ/mol, or 39%, in a few tests in MP2).", "thermal_terms": "Ideal gases at 1 bar, of rigid rotors with unscaled harmonic vibrations, each in one conformer. The entropy of modes under about 100 cm⁻¹ is damped by Grimme's formula. All the methods share these terms.", "rates": "Transition-state theory from the free reactants over each saddle, with Eckart's tunnelling. That is in series with their meeting, as hard spheres 5 Å across, and with the products' parting, by detailed balance with such a meeting (or for a single product, with its falling apart at kT/h). They're forward rates, in the limit of high pressure, with any complex in a steady state. An error of 10 kJ/mol changes one eightfold at 300 °C. The shared entropies' error can be tenfold too, and isn't in the spread."}, "known_errors": ["Against measurements on small molecules, ωB97M-V missed three of our five marks. Its reaction enthalpies are off by 7 kJ/mol on average (8%) in 27 cases with no transition metal, which passed, and by 20 (24%) in 14 with one, which missed. Its 16 rates of abstraction are off threefold on average, which passed. Its 12 other rates are off twentyfold, and their changes between like cases by 106%, which missed. The worst are its only two of transition metals: Ti(NMe2)4 with NH3 is ten million times too slow, for no known reason, and Fe(CO)4 with H2, which changes spin, 20,000 times too fast. Its 20 activation energies are off by 7 kJ/mol (42%), which missed. In that order CCSD(T), which lacks that Ti case, is off by 6%, 16%, elevenfold, eightfold and 21%. Four more cases have no calculated rate. Nearly all the rates are of silanes and germanes, and none is of Mo, W, Ru, Rh or Ir, nor of an exchange between centres, a silylation, an addition to an oxo or a transfer of O.", "In 47 random cases with a rate, most of them small, a separate search from other random starts gave one over ten times higher in 1 (2%), by 300,000 times, and over ten times lower in 2.", "DFT refines only the potential's lowest saddle for a stage, unless that fails. "], "molecules": {"MoO2F2": {"spin": "singlet", "reacting_bonds": ["Mo–F 1.84 Å, order 0.82"], "charges_e": ["Mo +1.10"], "dipole_D": 0.82, "symmetry_number": 2}, "HCl": {"spin": "singlet", "reacting_bonds": ["H–Cl 1.28 Å, order 0.99"], "dipole_D": 1.26, "symmetry_number": 1}, "MoO2ClF": {"spin": "singlet", "reacting_bonds": ["Mo–Cl 2.24 Å, order 0.99"], "charges_e": ["Mo +0.99"], "dipole_D": 0.95, "symmetry_number": 1}, "HF": {"spin": "singlet", "reacting_bonds": ["H–F 0.93 Å, order 0.97"], "dipole_D": 1.9, "symmetry_number": 1}}, "reaction_enthalpy_at_298_K_kJ_mol": {"ωB97M-V": 4.0, "PW6B95-D3(BJ)": -2.0, "PBE0-D3(BJ)": -3.8, "r²SCAN-D4": 4.3, "CCSD(T)": -7.0, "range": "11.3 kJ/mol, of values near zero", "signs": "differ"}, "of_which_zero_point_kJ_mol": 4.2, "reaction_entropy_at_298_K_J_mol_K": 4.1, "ωB97M-V_reaction_free_energy_at_1_bar_kJ_mol": {"100 °C": 2.5, "200 °C": 2.1, "300 °C": 1.6, "400 °C": 1.1}, "paths": [{"whole_spin": "singlet", "tries": 192, "path": "The lowest found. A lower one may exist.", "stages": [{"saddle_between": "the reactants' complex and the products' complex, by descents in DFT", "imaginary_mode_cm-1": "547i", "enthalpy_over_the_free_reactants_at_298_K_kJ_mol": {"ωB97M-V": 38.8, "PW6B95-D3(BJ)": 38.3, "PBE0-D3(BJ)": 31.3, "r²SCAN-D4": 24.3, "CCSD(T)": 31.5, "range": "14.5 kJ/mol, 44% of their mean size", "signs": "agree"}, "of_which_zero_point_kJ_mol": 0.7, "entropy_at_298_K_J_mol_K": -141.6, "parting": ["Mo–F 2.04 Å, order 0.47", "H–Cl 1.45 Å, order 0.61"], "forming": ["Mo–Cl 2.60 Å, order 0.53", "H–F 1.26 Å, order 0.31"], "charge_on_the_first_reactants_atoms_e": -0.04, "structure_Å": "Mo 0.00 0.00 0.00; F -1.53 0.07 -1.03; F 0.93 0.57 1.73; O 1.18 0.54 -1.03; O 0.24 -1.62 0.20; Cl -1.44 1.54 1.52; H -0.11 1.22 2.02"}]}], "rates": {"°C": [100, 200, 300, 400], "log10_rate_constant_cm3_per_molecule_and_s": {"ωB97M-V": [-19.2, -17.9, -17.1, -16.5], "PW6B95-D3(BJ)": [-19.1, -17.9, -17.0, -16.4], "PBE0-D3(BJ)": [-18.1, -17.1, -16.4, -15.9], "r²SCAN-D4": [-17.2, -16.3, -15.8, -15.3], "CCSD(T)": [-18.2, -17.1, -16.4, -15.9], "range": [2.0, 1.6, 1.3, 1.2]}, "ωB97M-V_log10_chance_per_collision": [-9.8, -8.6, -7.8, -7.2], "ωB97M-V_limited_at_300_°C_by": "a saddle", "ωB97M-V_tunnelling_factor_at_the_highest_saddle": [1.2, 1.1, 1.1, 1.1]}, "run_times": ["search over shapes, conformers and spins, with the learned potential OrbMol-v2, 4 runs (2 to 5 atoms): 10 to 17 s each on 4 vCPUs (AMD EPYC).", "ωB97X-D3(BJ) relaxations and vibrations, and single points in four functionals, in PySCF, 2 runs (5 atoms): 117 to 132 s each on 8 vCPUs (AMD EPYC).", "ωB97X-D3(BJ) relaxations and vibrations, and single points in four functionals, in PySCF, 2 runs (2 atoms): 8 to 10 s each on 4 vCPUs (AMD EPYC).", "search for a reaction's path, with the learned potential OrbMol-v2, 2 runs (7 atoms): 155 to 308 s each on 16 vCPUs (AMD EPYC).", "ωB97X-D3(BJ) saddle search and vibrations, and single points in four functionals, in PySCF (7 atoms): 896 s on 8 vCPUs (AMD EPYC).", "CCSD(T) in a triple-zeta basis, and MP2 in that and a quadruple-zeta one, in PySCF, 3 runs (5 to 7 atoms): 209 to 690 s each on 8 vCPUs (AMD EPYC).", "CCSD(T) in a triple-zeta basis, and MP2 in that and a quadruple-zeta one, in PySCF, 2 runs (2 atoms): 4 s each on 4 vCPUs (AMD EPYC)."]}